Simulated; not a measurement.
{"series": "Adsorption of compounds of B on Si(100)-(2×1), with one H on each dimer atom", "what_changes": "the ligands", "about": "These values are gathered from the members' own records, and the series may have further members that aren't given here. A pair of members is compared in the methods that have both. The methods disagree on it if two put it in opposite orders, each by more than any stated margin, and it's otherwise too close to tell if one is within that margin. Signs are counted likewise. A percentage is null where the mean size is within the margin. Agreement between methods doesn't show that they're right.", "quantities": [{"quantity": "adsorption energy, in eV", "methods_and_checks": ["Plane-wave PAW DFT, with one adsorbate in a periodic slab's cell. A learned potential proposed the poses, r²SCAN+rVV10 relaxed the best, and the other functionals took its lowest structure, which they relaxed again on metals and left as it was elsewhere, so another form may be lower in them. Each value is for the lowest structure found in which the adsorbate stays whole, counted from the clean slab and the free adsorbate, and is negative for binding. A member that reacted in every start, or in effect in its lowest structure, is missing. Reactions weren't searched for and no barrier was calculated, so a member with no remark on a lower product may be only metastable too. Members can also differ in their cell, as each one's coverage shows, and unlike surfaces in their slab's thickness and in how fully they're ended."], "members": [{"member": "BH3", "note": "0.8 per nm²; B bonded to the surface's H at 1.31 Å; counted from the monomer, though its vapour can be largely dimers; its class is unchecked against measurements", "r²SCAN+rVV10": -0.86, "rev-vdW-DF2": -0.82, "RPBE-D3": -0.78, "HSE06-D3": -0.93, "ωB97M-V": -0.69}, {"member": "BF3", "note": "0.8 per nm²; no bond to the surface; its class is unchecked against measurements", "r²SCAN+rVV10": -0.22, "rev-vdW-DF2": -0.17, "RPBE-D3": -0.13, "HSE06-D3": -0.19, "ωB97M-V": -0.23}, {"member": "BCl3", "note": "0.8 per nm²; no bond to the surface; its class is unchecked against measurements", "r²SCAN+rVV10": -0.26, "rev-vdW-DF2": -0.26, "RPBE-D3": -0.25, "HSE06-D3": -0.36, "ωB97M-V": -0.33}, {"member": "BMe3", "note": "0.8 per nm²; no bond to the surface; its class is unchecked against measurements", "r²SCAN+rVV10": -0.28, "rev-vdW-DF2": -0.29, "RPBE-D3": -0.28, "HSE06-D3": -0.36, "ωB97M-V": -0.35}], "agreement": {"margin": 0.05, "all methods": {"on_each_member's_sign": {"agree": 4, "disagree": 0}, "on_each_pair's_order": {"agree": 4, "disagree": 0, "too_close_to_tell": 2}}, "rev-vdW-DF2 against r²SCAN+rVV10": {"on_each_member's_sign": {"agree": 4, "disagree": 0}, "on_each_pair's_order": {"agree": 4, "disagree": 0, "too_close_to_tell": 2}, "mean_difference": 0.02, "mean_absolute_difference_as_percent_of_the_mean_size": 6.2, "mean_absolute_difference_in_changes_between_members_as_percent_of_their_mean_size": 11.3}, "RPBE-D3 against r²SCAN+rVV10": {"on_each_member's_sign": {"agree": 4, "disagree": 0}, "on_each_pair's_order": {"agree": 4, "disagree": 0, "too_close_to_tell": 2}, "mean_difference": 0.045, "mean_absolute_difference_as_percent_of_the_mean_size": 11.1, "mean_absolute_difference_in_changes_between_members_as_percent_of_their_mean_size": 17.5}, "HSE06-D3 against r²SCAN+rVV10": {"on_each_member's_sign": {"agree": 4, "disagree": 0}, "on_each_pair's_order": {"agree": 4, "disagree": 0, "too_close_to_tell": 2}, "mean_difference": -0.055, "mean_absolute_difference_as_percent_of_the_mean_size": 17.3, "mean_absolute_difference_in_changes_between_members_as_percent_of_their_mean_size": 20.6}, "ωB97M-V against r²SCAN+rVV10": {"on_each_member's_sign": {"agree": 4, "disagree": 0}, "on_each_pair's_order": {"agree": 4, "disagree": 0, "too_close_to_tell": 2}, "mean_difference": 0.005, "mean_absolute_difference_as_percent_of_the_mean_size": 19.8, "mean_absolute_difference_in_changes_between_members_as_percent_of_their_mean_size": 40.2}}}]}